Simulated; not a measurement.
{"formula": "Cs2Cr2O7", "space_group": "P-1", "property": "Bader charges", "method": {"name": "r²SCAN, with Bader's analysis of the density", "program": "our DFT code", "known_error": "In our tests on over 100 crystals, our DFT code's and VASP's mean charges of an element differed by 0.01 e in the median, and by about 0.3 e at most, in perchlorates, where our DFT code's match a calculation with all the electrons."}, "notes": ["Sites are numbered by element in the order of the structure's list, and are given only where an element's atoms differ by 0.05 e or more.", "A Bader charge is not an oxidation state: in a salt it's usually smaller, and in an alloy it also counts how the atoms share the space.", "Our own script averages the atoms' charges, and gives any maximum of the density on a bond between two like atoms of a non-metal or metalloid to those atoms.", "The remaining notes are on the crystal's structure and ground state.", "In a chromate or an alkali metal's vanadate, the gap in r²SCAN can be too wide, as four were by 15 to 23% in our tests."], "values": {"mean_charges_e": {"Cs": 0.92, "Cr": 2.17, "O": -0.88}, "charges_of_unlike_sites_e": {"O1": -0.86, "O2": -0.85, "O3": -0.88, "O4": -0.86, "O5": -0.86, "O6": -1.06, "O7": -0.82}, "mean_basin_volumes_Å3": {"Cs": 35.8, "Cr": 7.5, "O": 18.9}}, "structure": {"cell": {"a": 7.759, "b": 7.945, "c": 8.091, "alpha": 105.45, "beta": 93.98, "gamma": 110.2}, "sites": [["Cs", "2i", 0.1182, -0.0057, 0.246], ["Cs", "2i", 0.2989, 0.5985, 0.7367], ["Cr", "2i", 0.2159, 0.5125, 0.2391], ["Cr", "2i", 0.4186, 0.1429, 0.7804], ["O", "2i", 0.0499, 0.3437, 0.0946], ["O", "2i", 0.1304, 0.6432, 0.367], ["O", "2i", 0.2723, 0.1743, 0.6518], ["O", "2i", 0.3214, 0.4259, 0.3514], ["O", "2i", 0.3259, 0.0942, 0.9422], ["O", "2i", 0.3776, 0.6474, 0.1344], ["O", "2i", 0.478, 0.9753, 0.6784]], "relaxed_in": "r²SCAN", "starting_structure": "a guess, made by putting other elements into another crystal's structure, and relaxing or resizing it with learned potentials"}, "ground_state": {"method": "r²SCAN", "program": "our DFT code", "energy_above_hull_meV_per_atom": 0, "magnetic_order": "none"}, "run_times": {"this_property": ["Our DFT code, r²SCAN single point with Bader charges (22 atoms, 100 k-points): 38 s on 16 vCPUs (Intel Xeon)."]}}